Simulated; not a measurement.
{"property": "nucleation of a metal on a surface: a small cluster, flat against heaped", "metal": "Ag", "atoms": 3, "substrate": "bare MgO(100)", "series": ["Ag clusters on bare MgO(100), by the number of atoms", "Clusters of 3 atoms on bare MgO(100), by the metal", "Clusters of 3 Ag atoms, by the substrate"], "slab": "The slab was cut from the bulk crystal, with 3 planes, of which the lowest is held. Its back is bare and relaxed. Its cell has 96 atoms.", "method": "Plane-wave PAW DFT, with a dipole correction, a 2×2 k-mesh shifted off Γ and 0.03 eV of Gaussian smearing, from which the energies are extrapolated to none. r²SCAN+rVV10 (cutoff 570 eV) chose the structures. PBEsol (510 eV) and rev-vdW-DF2 (510 eV) relaxed those again wherever they give a value, with no wider search. All are on r²SCAN+rVV10's lattice. In the DFT code each final energy had a search for lower electronic states with collinear spins, which doesn't try every magnetic order. There is no spin–orbit, zero-point or thermal term, and no vibrations were calculated. The free atom is in each method's lowest state, which needn't be the real atom's.", "search": "The learned potentials PET-MAD-S v1.6.0 and PET-OMat-S v1.0.0 (with D3) and a third one relaxed 370 random, grown and altered starts, and any that split or came within 4.3 Å of its periodic image was dropped. r²SCAN+rVV10 at 450 eV on a 1×1 k-mesh shifted off Γ began to relax 17 of their low structures, and went on with 8, of which 4 had the full settings. A potential also chose some of the relaxations' steps, but every structure here ends on DFT's own forces (at most 0.06 eV/Å, or 0.08 in the other relaxed methods).", "definitions": "A cluster is heaped if an atom sits on top of others, or stands over 1.2 Å above one and clearly further from the slab, so an upright one counts. Any other is called flat, and can be tilted, puckered or even three-dimensional. Either may be a saddle. One under which a bond of the slab has parted counts apart, as reacted. Reactions, alloying and defects weren't searched for. But for their difference, the energies are of the lower of flat and heaped, and a positive binding is a gain.", "known_errors": "This method missed our own marks against measurements. In r²SCAN+rVV10, dimers' binding on metals had a median error of 47% (0.09 eV; always guessing the measured median gives 34%), too strong in 6 of 14, with the right sign in 10 of 11 changes over 0.1 eV. Lone atoms' binding, nearly all on metals, had a median error of 26% (0.53 eV; always guessing the measured median gives 15%), too strong in 21 of 26, with the right sign in 48 of 62 changes over 0.1 eV. Whether the flat cluster of six is the lower gave the observed wetting in 50 of 59 pairs, and wrongly said 'wets' in 9 and 'does not wet' in 0, while guessing that metals alone are wetted gets 50. No nitride, silica or passivated face was among these. A search of twice the effort from another seed, on 25 random pairs of this sort, ended over 0.1 eV lower for 8 of 129 structures and as much higher for 1 (by at most 1.2 eV, or 11% of that one's binding against free atoms). It found 6 forms that the first hadn't, and missed 3. With a denser mesh (and a metal one layer thicker) or a wider sheet, the binding per atom of 12 clusters of four against free atoms moved by at most 0.09 eV (2%). Heaped less flat moved by at most 0.11 eV (10% of its mean size), but for one case whose new search missed the lowest heap, by 2.0 eV.", "note": "Its flat form's atoms differ in height by 1.2 Å, so that form isn't a level layer.", "energies_eV": {"heaped less flat, for the whole cluster (positive if flat is lower)": {"r²SCAN+rVV10": -0.18, "PBEsol": -0.22, "rev-vdW-DF2": -0.11}, "binding per atom, against lone adatoms": {"r²SCAN+rVV10": 0.77, "PBEsol": 0.86, "rev-vdW-DF2": 0.75}, "binding of the last atom, against a lone adatom": {"r²SCAN+rVV10": 0.89, "PBEsol": 0.9, "rev-vdW-DF2": 0.7}, "energy per atom over the bulk metal": {"r²SCAN+rVV10": 1.65, "PBEsol": 1.6, "rev-vdW-DF2": 1.45}, "binding per atom, against free atoms": {"r²SCAN+rVV10": 1.52, "PBEsol": 1.49, "rev-vdW-DF2": 1.32}}, "agreement_on_the_sign": {"heaped less flat, for the whole cluster (positive if flat is lower)": "all 3 methods agree", "binding per atom, against lone adatoms": "all 3 methods agree"}, "structures_in_r²SCAN+rVV10": {"surface_cell_ang": [[11.87, 0.0], [0.0, 11.87]], "flat": {"shape": "planar", "raised_atoms": 0, "distances_between_neighbours_ang": [2.61, 2.61], "each_atom's_nearest_in_the_slab_ang": ["O 2.36", "O 3.58", "O 2.36"], "heights_over_the_clean_slab's_highest_atom_but_H_ang": [2.31, 3.51, 2.31], "largest_move_of_a_slab_atom_but_H_ang": 0.07, "bader_charge_e": -0.25, "atoms'_Hirshfeld_moments_muB": [0.3, 0.1, 0.3], "moment_of_the_cell_muB": 1.0, "highest_filled_and_lowest_empty_level_on_the_mesh_from_the_vacuum_eV": [-4.32, -3.68], "binding_within_the_cluster_lifted_off_and_frozen_eV": 2.74, "binding_of_that_frozen_cluster_to_the_slab_eV": 1.64, "distance_to_its_periodic_image_ang": 7.2, "atoms_from_its_middle_ang": ["Ag 0.00 -2.32 -0.40", "Ag -0.01 0.00 0.80", "Ag 0.01 2.32 -0.40"], "nearest_slab_atoms_ang": ["O 0.01 -2.98 -2.67", "O 0.01 2.98 -2.67", "Mg -1.50 -1.45 -2.74", "Mg -1.50 1.45 -2.74", "Mg 1.52 1.45 -2.75", "Mg 1.52 -1.46 -2.75", "O 0.01 0.00 -2.78"]}, "heaped": {"shape": "planar", "raised_atoms": 1, "distances_between_neighbours_ang": [2.6, 2.6, 2.84], "each_atom's_nearest_in_the_slab_ang": ["O 4.74", "O 2.33", "O 2.32"], "heights_over_the_clean_slab's_highest_atom_but_H_ang": [4.52, 2.34, 2.33], "largest_move_of_a_slab_atom_but_H_ang": 0.05, "bader_charge_e": -0.23, "atoms'_Hirshfeld_moments_muB": [-0.2, -0.3, -0.3], "moment_of_the_cell_muB": -1.0, "highest_filled_and_lowest_empty_level_on_the_mesh_from_the_vacuum_eV": [-3.42, -2.66], "binding_within_the_cluster_lifted_off_and_frozen_eV": 2.89, "binding_of_that_frozen_cluster_to_the_slab_eV": 1.67, "distance_to_its_periodic_image_ang": 9.0, "atoms_from_its_middle_ang": ["Ag -0.01 -0.01 1.45", "Ag 0.01 1.42 -0.72", "Ag 0.00 -1.42 -0.73"], "nearest_slab_atoms_ang": ["O 0.01 -1.49 -3.05", "O 0.01 1.49 -3.05", "Mg -1.52 0.00 -3.09", "Mg 1.54 0.00 -3.09", "Mg -1.50 -2.99 -3.08", "Mg -1.49 3.00 -3.08", "Mg 1.51 3.00 -3.08", "Mg 1.51 -2.99 -3.09"]}}, "lone_adatom": {"binding_against_the_free_atom_eV": {"r²SCAN+rVV10": 0.75, "PBEsol": 0.63, "rev-vdW-DF2": 0.57}, "in_r²SCAN+rVV10": {"each_atom's_nearest_in_the_slab_ang": ["O 2.31"], "heights_over_the_clean_slab's_highest_atom_but_H_ang": [2.32], "largest_move_of_a_slab_atom_but_H_ang": 0.03, "bader_charge_e": -0.14, "atoms'_Hirshfeld_moments_muB": [0.7], "moment_of_the_cell_muB": 1.0, "highest_filled_and_lowest_empty_level_on_the_mesh_from_the_vacuum_eV": [-4.2, -3.01]}}, "free_atom's_unpaired_electrons": {"r²SCAN+rVV10": 1.0, "PBEsol": 1.0, "rev-vdW-DF2": 1.0, "HSE06+D3(BJ)": 1.0}, "bulk_metal_cohesive_energy_eV": {"r²SCAN+rVV10": 3.17, "PBEsol": 3.09, "rev-vdW-DF2": 2.77}, "clean_slab_in_r²SCAN+rVV10": {"band_edges_from_the_vacuum_on_a_2x2_mesh_through_Gamma_eV": [-5.46, -1.36]}, "other_runs": "Those of the lone adatom, the clean slab and the other references are in this pair's record of two atoms, and each smaller cluster's in its own.", "run_times": ["relaxations with a learned potential, and not DFT, 3 runs (99 atoms): 1 to 14 s each on one shared H100.", "search for a cluster's structures on the learned potential PET-MAD-S v1.6.0 (99 atoms): 281 s on 8 vCPUs (AMD EPYC).", "search for a cluster's structures on the learned potential PET-OMat-S v1.0.0 (99 atoms): 431 s on 8 vCPUs (AMD EPYC).", "r²SCAN+rVV10 points of a first look at a cluster, in the DFT code, 7 runs (99 atoms): 103 to 452 s each on 8 vCPUs (AMD EPYC, AMD EPYC 9755, Intel Xeon).", "r²SCAN+rVV10 points of a first look at a cluster (first steps chosen on PET-MAD-S v1.6.0, corrected to them), in the DFT code, 7 runs (99 atoms): 111 to 208 s each on 8 vCPUs (AMD EPYC, AMD EPYC 9755).", "r²SCAN+rVV10 points of a first look at a cluster (first steps chosen on PET-OMat-S v1.0.0, corrected to them), in the DFT code, 3 runs (99 atoms): 101 to 152 s each on 8 vCPUs (AMD EPYC, Intel Xeon).", "r²SCAN+rVV10 points that relax a cluster, in the DFT code, 3 runs (99 atoms): 50 to 152 s each on 8 vCPUs (AMD EPYC, AMD EPYC 9755, Intel Xeon).", "r²SCAN+rVV10 points that relax a cluster (first steps chosen on PET-MAD-S v1.6.0, corrected to them), in the DFT code, 5 runs (99 atoms): 61 to 144 s each on 8 vCPUs (AMD EPYC, AMD EPYC 9755).", "r²SCAN+rVV10 points that relax a cluster, with the search for lower states, in the DFT code, 2 runs (99 atoms): 472 to 610 s each on 16 vCPUs (Intel Xeon).", "r²SCAN+rVV10 points that relax a cluster, with the search for lower states (first steps chosen on PET-MAD-S v1.6.0, corrected to them), in the DFT code, 2 runs (99 atoms): 357 to 405 s each on 16 vCPUs (AMD EPYC).", "PBEsol points that relax a cluster, with the search for lower states, in the DFT code (99 atoms): 664 s on 16 vCPUs (Intel Xeon).", "rev-vdW-DF2 points that relax a cluster, with the search for lower states, in the DFT code (99 atoms): 1,086 s on 16 vCPUs (Intel Xeon).", "r²SCAN+rVV10 single points of a cluster lifted off its slab, with the search for lower states, in the DFT code, 2 runs (3 atoms): 75 to 104 s each on 8 vCPUs (AMD EPYC 9755).", "PBEsol points that relax a cluster, with the search for lower states (first steps chosen on PET-MAD-S v1.6.0, corrected to them), in the DFT code (99 atoms): 260 s on 16 vCPUs (Intel Xeon).", "rev-vdW-DF2 points that relax a cluster, with the search for lower states (first steps chosen on PET-MAD-S v1.6.0, corrected to them), in the DFT code (99 atoms): 529 s on 16 vCPUs (Intel Xeon)."]}